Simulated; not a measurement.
{"material": "F-43m ZnTe(110) on P4mm PbTiO₃(100)", "family": "junctions of semiconductors and insulators", "design": {"substrate": "PbTiO3", "film": "ZnTe", "fit": 1}, "method": "One abrupt interface between two stoichiometric slabs in vacuum, at 0 K, with the film strained to the substrate. Indices are on the axes of each space group's standard setting. Each crystal was relaxed beforehand in r²SCAN+rVV10 in VASP. The learned potential PET-MAD ranked its faces and endings, and with D3 chose the arrangement, and but for magnetic metals and some other magnets set the film's thinning and inner displacements and each slab's far face, which DFT holds as they are. r²SCAN+rVV10 in our DFT code (PAW, 480 eV, dipole correction) relaxed up to 6 Å on each side of the interface, and the same atoms of each slab alone, for up to three pairs of endings. The values are those of the pair with the highest work of separation less the cost of its two cuts, which is the potential's less what the bare slabs gain in DFT. Band edges are those of the unstrained bulk crystals in HSE06, plus any spin–orbit shift from r²SCAN in VASP, lined up by the atoms' potentials in each slab's middle, and followed to the interface along any field there.", "check_against_measurements": {"summary": "The valence offsets were compared with published measurements on 103 pairs, whatever face was measured, and the conduction offsets on 40, many of them derived from measured gaps. They were 0.91 and 0.93 eV off (root mean square). Half of the valence offsets were within 0.38 eV, but 19 missed by over 1 eV, and the worst by 3.9 eV. Sorted afterwards, those with a face that is said to be made neutral by a partly filled plane, or with a warning of a field, did no better than predicting no change, and those with a gap of over 6 eV were about 1.2 eV off. The work and the dipole are unchecked. About a fifth of the library was added after this comparison: most of its magnets, ordered alloys and semimetals, every crystal of over 24 atoms, and those with Pr, Nd or a noble gas.", "properties": {"valence offset": {"bar": "missed, with a mean error in a change of 0.92 eV, against a bar of 0.35 and 1.76 for predicting no change", "least_change_taken_as_resolved": "0.95 eV"}, "conduction offset": {"bar": "missed, with a mean error in a change of 0.70 eV, against a bar of 0.35 and 1.42 for predicting no change", "least_change_taken_as_resolved": "0.95 eV"}}}, "known_limit": "Our DFT code often warns that a k-mesh, which is shifted off Γ, lacks the crystal's symmetry. For 107 bulk crystals with that warning, the HSE06 gaps were within 0.1 eV of VASP's. Its effect on the slabs is untested.", "warnings": ["Nothing tests how far the two crystals would react in time, or whether this interface could be grown. Other faces, endings or oxygen contents can give very different values."], "substrate": {"formula": "PbTiO3", "space_group": "P4mm", "lattice_lengths_A": [3.895, 3.895, 4.133], "face": "(100)", "cells_in_the_ending": 1, "outer_planes_before_relaxing": "TiO₂, PbO at 1.9 Å", "on_the_relaxed_bare_face": "each element's outermost atom lies at a depth of 0.0 Å for O, 0.2 Å for Ti and 1.8 Å for Pb", "hse06_gap_eV": 2.86, "r2scan_rvv10_gap_without_spin_orbit_coupling_eV": 2.0, "spin_orbit_coupling_included": true, "bare_ionisation_energy_eV": 6.12, "bare_electron_affinity_eV": 3.27}, "film": {"formula": "ZnTe", "space_group": "F-43m", "lattice_lengths_A": [6.085, 6.085, 6.085], "face": "(110)", "cells_in_the_ending": 1, "outer_planes_before_relaxing": "ZnTe, ZnTe at 2.2 Å", "on_the_relaxed_bare_face": "each element's outermost atom lies at a depth of 0.0 Å for Te and 0.8 Å for Zn", "note": "The lattice lengths are the unstrained crystal's, and the bare levels the strained film's.", "hse06_gap_eV": 2.03, "r2scan_rvv10_gap_without_spin_orbit_coupling_eV": 1.83, "spin_orbit_coupling_included": true, "bare_ionisation_energy_eV": 5.34, "bare_electron_affinity_eV": 3.3}, "fit": "2 cells of ZnTe(110) on 3 of PbTiO₃(100), with [1-10] along [001], in 48.3 Å² and 111 atoms; the film is strained by −4.0% and −4.0% in the plane and +3.2% along its normal", "values": {"valence_offset_eV": 1.37, "conduction_offset_eV": 0.54, "work_of_separation_J_per_m2": 0.44, "shortest_distance_across_A": 2.0, "interface_dipole_eV": 0.58, "alignment": "staggered (type II), with the lower conduction edge in PbTiO₃ and the higher valence edge in ZnTe"}, "standard_errors": {}, "definitions": {"valence_offset_eV": "The film's valence edge less the substrate's.", "conduction_offset_eV": "The film's conduction edge less the substrate's.", "work_of_separation_J_per_m2": "The energy to part the interface into two relaxed slabs, with the film still strained.", "shortest_distance_across_A": "The shortest distance between an atom of the substrate and one of the film.", "interface_dipole_eV": "How far joining raises the film's levels against the substrate's, from where a common vacuum level puts them."}, "search": ["the learned potential PET-MAD, with D3's dispersion, relaxed 32 placings of 2 pairs of endings, and has a work of separation of 0.47 J/m² for this one", "PbTiO₃ ends, before relaxing and in one cell of its face, in TiO₂, PbO at 1.9 Å", "ZnTe ends, before relaxing and in one cell of its face, in ZnTe, ZnTe at 2.2 Å"], "other_endings": ["in the same DFT with PbTiO₃ ending in PbO, TiO₂ at 1.9 Å, which ranks 0.20 J/m² behind: valence offset −0.09 eV, conduction offset −0.91 eV, dipole +0.12 eV and work of separation 0.25 J/m², with a bare ionisation energy of 5.13 eV for PbTiO₃ and Te–O nearest across (its joined cell's furthest atom, of Zn, moved 0.73 Å)"], "bonding": "shortest distance across 2.00 Å (Zn–O, the film's atom first); contacts within 1.17 times their covalent radii and 0.7 Å of both atoms' shortest: Zn–O 2.1 per nm² at 2.00 Å, Te–Ti 4.1 per nm² at 2.87–3.06 Å", "structure": {"cell_A": [[0.0, 4.133, 0.0], [-11.686, 0.0, 0.0], [0.0, 0.0, 51.2]], "symbols": "Pb O Ti O O Pb O Ti O O Pb O Ti O O Pb O Ti O O Pb O Ti O O Pb O Ti O O Pb O Ti O O Pb O Ti O O Pb O Ti O O Pb O Ti O O Pb O Ti O O Pb O Ti O O Pb O Ti O O Pb O Ti O O Pb O Ti O O Zn Te Zn Te Zn Te Zn Te Zn Te Zn Te Zn Te Zn Te Zn Te Zn Te Zn Te Zn Te Zn Te Zn Te Zn Te Zn Te Zn Te Zn Te", "substrate_atoms": 75, "positions_from_the_learned_potential_A": [[-7.78, 3.96, 6.53], [-5.85, 2.58, 6.52], [-5.84, 2.21, 8.37], [-5.85, 0.44, 8.38], [-7.79, 2.58, 8.4], [-7.78, 4.12, 10.4], [-5.85, 2.56, 10.37], [-5.84, 2.23, 12.31], [-5.84, 0.44, 12.31], [-7.79, 2.54, 12.31], [-7.79, 0.02, 14.25], [-5.84, 2.54, 14.25], [-5.84, 2.23, 16.2], [-5.84, 0.44, 16.2], [-7.79, 2.54, 16.2], [-7.79, 0.02, 18.15], [-5.84, 2.54, 18.15], [-5.86, 2.24, 20.09], [-5.83, 0.47, 20.1], [-7.8, 2.54, 20.07], [-7.82, 0.08, 22.24], [-5.86, 2.57, 22.03], [-5.89, 2.25, 23.92], [-5.83, 0.49, 23.92], [-7.77, 2.51, 24.0], [-3.89, 3.96, 6.53], [-1.95, 2.58, 6.52], [-1.94, 2.21, 8.37], [-1.95, 0.44, 8.38], [-3.9, 2.58, 8.4], [-3.89, 4.12, 10.4], [-1.95, 2.56, 10.37], [-1.95, 2.23, 12.31], [-1.95, 0.44, 12.31], [-3.9, 2.54, 12.31], [-3.9, 0.02, 14.25], [-1.95, 2.54, 14.25], [-1.95, 2.23, 16.2], [-1.95, 0.44, 16.2], [-3.9, 2.54, 16.2], [-3.9, 0.02, 18.15], [-1.95, 2.54, 18.15], [-1.96, 2.22, 20.06], [-1.93, 0.45, 20.07], [-3.88, 2.55, 20.11], [-4.0, 0.07, 22.11], [-1.87, 2.43, 22.06], [-1.96, 2.26, 23.88], [-2.04, 0.51, 24.45], [-3.84, 2.54, 23.79], [-11.68, 3.96, 6.53], [-9.74, 2.58, 6.52], [-9.73, 2.21, 8.37], [-9.74, 0.44, 8.38], [-0.0, 2.58, 8.4], [-11.68, 4.12, 10.4], [-9.74, 2.56, 10.37], [-9.74, 2.23, 12.31], [-9.74, 0.44, 12.31], [0.0, 2.54, 12.31], [0.0, 0.02, 14.25], [-9.74, 2.54, 14.25], [-9.74, 2.23, 16.2], [-9.74, 0.44, 16.2], [0.0, 2.54, 16.2], [0.0, 0.02, 18.15], [-9.74, 2.54, 18.15], [-9.71, 2.23, 20.07], [-9.77, 0.46, 20.11], [-11.68, 2.57, 20.09], [-11.63, 0.03, 22.0], [-9.76, 2.56, 22.03], [-9.84, 2.23, 23.91], [-9.76, 0.48, 23.88], [-0.03, 2.52, 24.0], [-3.05, 0.43, 43.89], [-10.15, 2.5, 44.68], [-11.29, 2.5, 42.33], [-1.18, 0.43, 42.15], [-8.42, 0.43, 39.95], [-9.97, 2.49, 40.03], [-11.32, 2.49, 37.77], [-1.17, 0.42, 37.77], [-2.56, 0.42, 35.55], [-9.94, 2.49, 35.55], [-11.32, 2.49, 33.33], [-1.17, 0.42, 33.33], [-2.43, 0.43, 31.01], [-10.08, 2.5, 31.03], [-11.52, 2.49, 28.78], [-1.37, 0.43, 28.57], [-2.95, 0.43, 26.24], [-9.8, 2.54, 26.76], [-8.9, 0.43, 43.89], [-4.3, 2.5, 44.68], [-5.45, 2.5, 42.33], [-7.02, 0.43, 42.15], [-2.58, 0.43, 39.95], [-4.13, 2.49, 40.03], [-5.48, 2.49, 37.77], [-7.02, 0.42, 37.77], [-8.4, 0.42, 35.55], [-4.1, 2.49, 35.55], [-5.48, 2.49, 33.33], [-7.02, 0.42, 33.33], [-8.54, 0.43, 31.23], [-3.95, 2.5, 31.2], [-5.32, 2.49, 29.03], [-6.84, 0.43, 29.24], [-8.52, 0.48, 27.4], [-4.5, 2.51, 26.6]], "relaxed_positions_A": [[-7.78, 3.96, 6.53], [-5.85, 2.58, 6.52], [-5.84, 2.21, 8.37], [-5.85, 0.44, 8.38], [-7.79, 2.58, 8.4], [-7.78, 4.12, 10.4], [-5.85, 2.56, 10.37], [-5.84, 2.23, 12.31], [-5.84, 0.44, 12.31], [-7.79, 2.54, 12.31], [-7.79, 0.02, 14.25], [-5.84, 2.54, 14.25], [-5.84, 2.23, 16.2], [-5.84, 0.44, 16.2], [-7.79, 2.54, 16.2], [-7.79, 0.02, 18.15], [-5.84, 2.54, 18.15], [-5.86, 2.24, 20.08], [-5.83, 0.46, 20.1], [-7.8, 2.53, 20.07], [-7.82, 0.08, 22.24], [-5.85, 2.56, 22.03], [-5.9, 2.25, 23.92], [-5.83, 0.48, 23.91], [-7.77, 2.51, 23.99], [-3.89, 3.96, 6.53], [-1.95, 2.58, 6.52], [-1.94, 2.21, 8.37], [-1.95, 0.44, 8.38], [-3.9, 2.58, 8.4], [-3.89, 4.12, 10.4], [-1.95, 2.56, 10.37], [-1.95, 2.23, 12.31], [-1.95, 0.44, 12.31], [-3.9, 2.54, 12.31], [-3.9, 0.02, 14.25], [-1.95, 2.54, 14.25], [-1.95, 2.23, 16.2], [-1.95, 0.44, 16.2], [-3.9, 2.54, 16.2], [-3.9, 0.02, 18.15], [-1.95, 2.54, 18.15], [-1.96, 2.22, 20.06], [-1.93, 0.45, 20.08], [-3.89, 2.55, 20.1], [-4.0, 0.08, 22.11], [-1.87, 2.44, 22.06], [-1.97, 2.27, 23.87], [-2.05, 0.5, 24.44], [-3.84, 2.53, 23.78], [-11.68, 3.96, 6.53], [-9.74, 2.58, 6.52], [-9.73, 2.21, 8.37], [-9.74, 0.44, 8.38], [-0.0, 2.58, 8.4], [-11.68, 4.12, 10.4], [-9.74, 2.56, 10.37], [-9.74, 2.23, 12.31], [-9.74, 0.44, 12.31], [0.0, 2.54, 12.31], [0.0, 0.02, 14.25], [-9.74, 2.54, 14.25], [-9.74, 2.23, 16.2], [-9.74, 0.44, 16.2], [0.0, 2.54, 16.2], [0.0, 0.02, 18.15], [-9.74, 2.54, 18.15], [-9.72, 2.23, 20.07], [-9.77, 0.46, 20.11], [-11.68, 2.56, 20.08], [-11.63, 0.03, 22.03], [-9.76, 2.56, 22.04], [-9.84, 2.23, 23.91], [-9.76, 0.48, 23.89], [-0.04, 2.52, 23.99], [-3.05, 0.44, 43.92], [-10.14, 2.51, 44.71], [-11.29, 2.51, 42.35], [-1.17, 0.44, 42.18], [-8.42, 0.44, 39.98], [-9.97, 2.5, 40.05], [-11.32, 2.5, 37.8], [-1.17, 0.43, 37.8], [-2.55, 0.43, 35.58], [-9.94, 2.5, 35.58], [-11.32, 2.5, 33.36], [-1.17, 0.43, 33.36], [-2.42, 0.44, 31.02], [-10.08, 2.5, 31.06], [-11.51, 2.5, 28.8], [-1.36, 0.43, 28.59], [-2.95, 0.43, 26.22], [-9.81, 2.55, 26.76], [-8.9, 0.44, 43.92], [-4.3, 2.51, 44.71], [-5.45, 2.51, 42.35], [-7.02, 0.44, 42.18], [-2.58, 0.44, 39.98], [-4.13, 2.5, 40.05], [-5.48, 2.5, 37.8], [-7.02, 0.43, 37.8], [-8.4, 0.43, 35.58], [-4.09, 2.5, 35.58], [-5.48, 2.5, 33.36], [-7.02, 0.43, 33.36], [-8.53, 0.43, 31.24], [-3.95, 2.5, 31.22], [-5.31, 2.49, 29.04], [-6.85, 0.43, 29.25], [-8.51, 0.48, 27.39], [-4.48, 2.51, 26.61]], "largest_force_eV_per_A": 0.018}, "run_times": ["structure search with the learned potential PET-MAD and D3 (111 atoms): 217 s on 16 vCPUs (Intel Xeon).", "r²SCAN+rVV10 potentials and edges of a bulk crystal in our DFT code, 2 runs (2 to 5 atoms): 4 s each on 16 vCPUs (AMD EPYC).", "HSE06 band edges of a bulk crystal in our DFT code, 2 runs (2 to 5 atoms): 10 to 26 s each on 16 vCPUs (AMD EPYC, Intel Xeon).", "r²SCAN+rVV10 relaxation of a slab in our DFT code, 5 runs (36 to 111 atoms): 16 to 375 s each on 16 vCPUs (AMD EPYC, Intel Xeon).", "r²SCAN+rVV10 single point of a slab in our DFT code, 5 runs (36 to 111 atoms): 17 to 145 s each on 16 vCPUs (AMD EPYC)."]}